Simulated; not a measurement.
{"property": "nucleation of a metal on a surface: a small cluster, flat against heaped", "metal": "Pt", "atoms": 4, "substrate": "Ir(111)", "series": ["Pt clusters on Ir(111), by the number of atoms", "Clusters of 4 atoms on Ir(111), by the metal", "Clusters of 4 Pt atoms, by the substrate"], "slab": "The slab was cut from the bulk crystal, and its lowest 32 atoms are held. Its cell has 64 atoms.", "method": "Plane-wave PAW DFT, with a dipole correction, a 3×3 k-mesh and 0.15 eV of Gaussian smearing, from which the energies are extrapolated to none. r²SCAN+rVV10 (cutoff 570 eV) chose the structures. RPBE (420 eV) and PBEsol (420 eV) relaxed those again wherever they give a value, with no wider search. Each of these has its own lattice constant. In the DFT code each final energy had a search for lower electronic states with collinear spins, which doesn't try every magnetic order. There is no spin–orbit, zero-point or thermal term, and no vibrations were calculated. The free atom is in each method's lowest state, which needn't be the real atom's.", "search": "The learned potentials PET-MAD-S v1.6.0 and PET-OMat-S v1.0.0 (with D3) relaxed 220 random, grown and altered starts, and any that split or came within 4.3 Å of its periodic image was dropped. r²SCAN+rVV10 at 450 eV on a 2×2 k-mesh shifted off Γ began to relax 16 of their low structures, and went on with 6, of which 3 had the full settings. A potential also chose some of the relaxations' steps, but every structure here ends on DFT's own forces (at most 0.06 eV/Å, or 0.08 in the other relaxed methods).", "definitions": "A cluster is heaped if an atom sits on top of others, or stands over 1.2 Å above one and clearly further from the slab, so an upright one counts. Any other is called flat, and can be tilted, puckered or even three-dimensional. Either may be a saddle. One under which a bond of the slab has parted counts apart, as reacted. Reactions, alloying and defects weren't searched for. But for their difference, the energies are of the lower of flat and heaped, and a positive binding is a gain.", "known_errors": "This method missed our own marks against measurements. In r²SCAN+rVV10, dimers' binding on metals had a median error of 47% (0.09 eV; always guessing the measured median gives 34%), too strong in 6 of 14, with the right sign in 10 of 11 changes over 0.1 eV. Lone atoms' binding, nearly all on metals, had a median error of 26% (0.53 eV; always guessing the measured median gives 15%), too strong in 21 of 26, with the right sign in 48 of 62 changes over 0.1 eV. Whether the flat cluster of six is the lower gave the observed wetting in 50 of 59 pairs, and wrongly said 'wets' in 9 and 'does not wet' in 0, while guessing that metals alone are wetted gets 50. No nitride, silica or passivated face was among these. A search of twice the effort from another seed, on 25 random pairs of this sort, ended over 0.1 eV lower for 8 of 129 structures and as much higher for 1 (by at most 1.2 eV, or 11% of that one's binding against free atoms). It found 6 forms that the first hadn't, and missed 3. With a denser mesh (and a metal one layer thicker) or a wider sheet, the binding per atom of 12 clusters of four against free atoms moved by at most 0.09 eV (2%). Heaped less flat moved by at most 0.11 eV (10% of its mean size), but for one case whose new search missed the lowest heap, by 2.0 eV.", "doubts": ["Some of these results are doubtful; see the notes after them."], "energies_eV": {"heaped less flat, for the whole cluster (positive if flat is lower)": {"r²SCAN+rVV10": 0.86, "RPBE": 0.64, "PBEsol": 0.91}, "binding per atom, against lone adatoms": {"r²SCAN+rVV10": 0.35, "RPBE": 0.24, "PBEsol": 0.4}, "binding of the last atom, against a lone adatom": {"r²SCAN+rVV10": 0.41, "RPBE": 0.23, "PBEsol": 0.51}, "energy per atom over the bulk metal": {"r²SCAN+rVV10": 0.59, "RPBE": 0.37, "PBEsol": 0.62}, "binding per atom, against free atoms": {"r²SCAN+rVV10": 5.52, "RPBE": 4.46, "PBEsol": 5.8}, "binding against two clusters, of 2 and 2 atoms": {"r²SCAN+rVV10": 0.79, "RPBE": 0.56, "PBEsol": 0.86}}, "agreement_on_the_sign": {"heaped less flat, for the whole cluster (positive if flat is lower)": "all 3 methods agree", "binding per atom, against lone adatoms": "all 3 methods agree"}, "structures_in_r²SCAN+rVV10": {"surface_cell_ang": [[10.84, 0.0], [5.42, 9.39]], "flat": {"shape": "planar", "raised_atoms": 0, "distances_between_neighbours_ang": [2.59, 2.67, 2.7, 2.71], "each_atom's_nearest_in_the_slab_ang": ["Ir 2.55, Ir 2.59, Ir 2.67", "Ir 2.62, Ir 2.68, Ir 2.71", "Ir 2.59, Ir 2.60, Ir 2.65", "Ir 2.59, Ir 2.61, Ir 2.61"], "heights_over_the_clean_slab's_highest_atom_but_H_ang": [2.09, 2.16, 2.11, 2.1], "largest_move_of_a_slab_atom_but_H_ang": 0.08, "bader_charge_e": -0.53, "atoms'_Hirshfeld_moments_muB": [0.0, 0.0, 0.0, 0.0], "moment_of_the_cell_muB": 0.0, "work_function_eV": 4.95, "binding_within_the_cluster_lifted_off_and_frozen_eV": 9.18, "binding_of_that_frozen_cluster_to_the_slab_eV": 12.9, "distance_to_its_periodic_image_ang": 5.6, "atoms_from_its_middle_ang": ["Pt 2.95 -0.54 -0.03", "Pt 0.37 -0.57 0.05", "Pt -2.30 -0.63 -0.01", "Pt -1.02 1.75 -0.02"], "nearest_slab_atoms_ang": ["Ir 3.07 0.96 -2.08", "Ir -1.03 -1.50 -2.09", "Ir 1.70 -1.49 -2.09", "Ir -1.02 3.33 -2.08", "Ir -2.43 0.95 -2.07", "Ir 0.36 0.96 -2.08", "Ir -3.76 -1.45 -2.07", "Ir 4.42 -1.44 -2.07"]}, "heaped": {"shape": "three-dimensional", "raised_atoms": 1, "distances_between_neighbours_ang": [2.51, 2.55, 2.55, 2.72], "each_atom's_nearest_in_the_slab_ang": ["Ir 2.57, Ir 2.58, Ir 2.64", "Ir 2.57, Ir 2.58, Ir 2.64", "Ir 3.72", "Ir 2.53, Ir 2.53, Ir 2.73"], "heights_over_the_clean_slab's_highest_atom_but_H_ang": [2.07, 2.07, 3.61, 2.06], "largest_move_of_a_slab_atom_but_H_ang": 0.09, "bader_charge_e": -0.42, "atoms'_Hirshfeld_moments_muB": [0.0, 0.0, 0.0, 0.0], "moment_of_the_cell_muB": 0.0, "work_function_eV": 5.16, "binding_within_the_cluster_lifted_off_and_frozen_eV": 9.42, "binding_of_that_frozen_cluster_to_the_slab_eV": 11.8, "distance_to_its_periodic_image_ang": 7.2, "atoms_from_its_middle_ang": ["Pt 1.76 0.55 -0.38", "Pt 0.40 -1.80 -0.38", "Pt -0.23 0.13 1.16", "Pt -1.94 1.12 -0.40"], "nearest_slab_atoms_ang": ["Ir -2.24 -0.34 -2.44", "Ir -0.83 2.10 -2.44", "Ir -0.87 -2.69 -2.42", "Ir 1.89 2.10 -2.42", "Ir 0.50 -0.29 -2.47", "Ir 3.26 -0.28 -2.39", "Ir 1.87 -2.68 -2.39", "Ir -3.57 2.06 -2.37"]}}, "lone_adatom": {"binding_against_the_free_atom_eV": {"r²SCAN+rVV10": 5.17, "RPBE": 4.22, "PBEsol": 5.4}, "in_r²SCAN+rVV10": {"each_atom's_nearest_in_the_slab_ang": ["Ir 2.56, Ir 2.56, Ir 2.56"], "heights_over_the_clean_slab's_highest_atom_but_H_ang": [2.04], "largest_move_of_a_slab_atom_but_H_ang": 0.05, "bader_charge_e": -0.15, "atoms'_Hirshfeld_moments_muB": [0.0], "moment_of_the_cell_muB": 0.0, "work_function_eV": 5.15}}, "free_atom's_unpaired_electrons": {"r²SCAN+rVV10": 2.0, "RPBE": 2.0, "PBEsol": 2.0}, "bulk_metal_cohesive_energy_eV": {"r²SCAN+rVV10": 6.11, "RPBE": 4.83, "PBEsol": 6.41}, "clean_slab_in_r²SCAN+rVV10": {"work_function_eV": 5.57}, "other_runs": "Those of the lone adatom, the clean slab and the other references are in this pair's record of two atoms, and each smaller cluster's in its own.", "notes_on_the_results": {"doubts": ["With 4 Pt a learned potential gave a lower structure that came too near its periodic image, such as an endless chain, so a larger cell may hold a lower and longer shape.", "The program questioned the state or energy of the free atom in PBEsol (fractionally_occupied_shell)."]}, "run_times": ["search for a cluster's structures on the learned potential PET-MAD-S v1.6.0 (68 atoms): 377 s on 8 vCPUs (AMD EPYC).", "search for a cluster's structures on the learned potential PET-OMat-S v1.0.0 (68 atoms): 219 s on 8 vCPUs (AMD EPYC).", "r²SCAN+rVV10 points of a first look at a cluster (first steps chosen on PET-MAD-S v1.6.0, corrected to them), in the DFT code, 9 runs (68 atoms): 90 to 261 s each on 8 vCPUs (AMD EPYC, AMD EPYC 9755, Intel Xeon).", "r²SCAN+rVV10 points of a first look at a cluster (first steps chosen on PET-OMat-S v1.0.0, corrected to them), in the DFT code, 7 runs (68 atoms): 82 to 134 s each on 8 vCPUs (AMD EPYC, AMD EPYC 9755, Intel Xeon).", "r²SCAN+rVV10 points that relax a cluster (first steps chosen on PET-OMat-S v1.0.0, corrected to them), in the DFT code, 2 runs (68 atoms): 255 to 420 s each on 8 vCPUs (Intel Xeon).", "r²SCAN+rVV10 points that relax a cluster, with the search for lower states (first steps chosen on PET-MAD-S v1.6.0, corrected to them), in the DFT code, 2 runs (68 atoms): 2,286 to 2,382 s each on 16 vCPUs (Intel Xeon).", "r²SCAN+rVV10 points that relax a cluster, with the search for lower states (first steps chosen on PET-OMat-S v1.0.0, corrected to them), in the DFT code (68 atoms): 2,696 s on 16 vCPUs (Intel Xeon).", "RPBE points that relax a cluster, with the search for lower states (first steps chosen on PET-OMat-S v1.0.0, corrected to them), in the DFT code (68 atoms): 279 s on 16 vCPUs (AMD EPYC).", "PBEsol points that relax a cluster, with the search for lower states (first steps chosen on PET-OMat-S v1.0.0, corrected to them), in the DFT code (68 atoms): 226 s on 16 vCPUs (AMD EPYC).", "r²SCAN+rVV10 single points of a cluster lifted off its slab, with the search for lower states, in the DFT code, 2 runs (4 atoms): 463 to 910 s each on 8 vCPUs (Intel Xeon).", "RPBE points that relax a cluster, with the search for lower states (first steps chosen on PET-MAD-S v1.6.0, corrected to them), in the DFT code (68 atoms): 345 s on 16 vCPUs (AMD EPYC).", "PBEsol points that relax a cluster, with the search for lower states (first steps chosen on PET-MAD-S v1.6.0, corrected to them), in the DFT code (68 atoms): 249 s on 16 vCPUs (AMD EPYC)."]}